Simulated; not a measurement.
{"material": "I4/mcm Ba₃SiO₅(112) on P2₁/m PbTi₃O₇(100)", "family": "junctions of semiconductors and insulators", "design": {"substrate": "PbTi3O7", "film": "Ba3SiO5", "fit": 1}, "method": "One abrupt interface between two stoichiometric slabs in vacuum, at 0 K, with the film strained to the substrate. Each crystal was relaxed beforehand in r²SCAN+rVV10 in VASP. The learned potential PET-MAD ranked its faces and endings, and with D3 chose the arrangement, and but for a ferromagnet set the film's thinning and inner displacements and each slab's far face, which DFT holds as they are. r²SCAN+rVV10 in our DFT code (PAW, 480 eV, dipole correction) relaxed up to 6 Å on each side of the interface, and the same atoms of each slab alone, for up to three pairs of endings. The values are those of the pair with the highest work of separation less what its two cuts cost in the potential. Band edges are those of the unstrained bulk crystals in HSE06, plus any spin–orbit shift from r²SCAN in VASP, lined up by the atoms' potentials in each slab's middle, and followed to the interface along any field there.", "check_against_measurements": {"summary": "The valence offsets were compared with published measurements on 103 pairs, whatever face was measured, and the conduction offsets on 40, many of them derived from measured gaps. They were 0.91 and 0.93 eV off (root mean square). Half of the valence offsets were within 0.38 eV, but 19 missed by over 1 eV, and the worst by 3.9 eV. Sorted afterwards, those with a face that is said to be made neutral by a partly filled plane, or with a warning of a field, did no better than predicting no change, and those with a gap of over 6 eV were about 1.2 eV off. The work and the dipole are unchecked. About a fifth of the library was added after this comparison: most of its magnets, ordered alloys and semimetals, every crystal of over 24 atoms, and those with Pr, Nd or a noble gas.", "properties": {"valence offset": {"bar": "missed, with a mean error in a change of 0.92 eV, against a bar of 0.35 and 1.76 for predicting no change", "least_change_taken_as_resolved": "0.95 eV"}, "conduction offset": {"bar": "missed, with a mean error in a change of 0.70 eV, against a bar of 0.35 and 1.42 for predicting no change", "least_change_taken_as_resolved": "0.95 eV"}}}, "warnings": ["Nothing tests whether the two crystals would react, or whether this interface could be grown. Other faces, endings or oxygen contents can give very different values."], "caution": "Some of these results are doubtful; see the notes after them.", "substrate": {"formula": "PbTi3O7", "space_group": "P2_1/m", "lattice_lengths_A": [6.585, 3.808, 10.722], "face": "(100)", "cells_in_the_ending": 1, "outer_planes_before_relaxing": "PbO, O at 1.0 Å, TiO₂ at 1.6 Å, Ti at 2.0 Å", "hse06_gap_eV": 3.29, "spin_orbit_coupling_included": true, "bare_ionisation_energy_eV": 5.89, "bare_electron_affinity_eV": 2.6}, "film": {"formula": "Ba3SiO5", "space_group": "I4/mcm", "lattice_lengths_A": [7.252, 7.252, 11.241], "face": "(112)", "cells_in_the_ending": 1, "outer_planes_before_relaxing": "Ba₂O, BaO₂ at 1.3 Å, O at 1.6 Å, Si₂O₂ at 1.9 Å", "hse06_gap_eV": 4.94, "spin_orbit_coupling_included": true, "bare_ionisation_energy_eV": 3.42, "bare_electron_affinity_eV": -1.52}, "fit": "1 cell of Ba₃SiO₅(112) on 2 of PbTi₃O₇(100), with [11-1] along [010], in 81.7 Å² and 222 atoms; the film is strained by +4.5% and +0.1% in the plane and −1.2% along its normal", "values": {"valence_offset_eV": 0.66, "conduction_offset_eV": 2.31, "work_of_separation_J_per_m2": 0.89, "shortest_distance_across_A": 2.19, "interface_dipole_eV": -1.81, "alignment": "staggered (type II), with the lower conduction edge in PbTi₃O₇ and the higher valence edge in Ba₃SiO₅"}, "standard_errors": {}, "definitions": {"valence_offset_eV": "The film's valence edge less the substrate's.", "conduction_offset_eV": "The film's conduction edge less the substrate's.", "work_of_separation_J_per_m2": "The energy to part the interface into two relaxed slabs, with the film still strained.", "shortest_distance_across_A": "The shortest distance between an atom of the substrate and one of the film.", "interface_dipole_eV": "How far joining raises the film's levels against the substrate's, from where a common vacuum level puts them."}, "search": ["the learned potential PET-MAD, with D3's dispersion, relaxed 32 placings, and has a work of separation of 0.93 J/m² for this one", "PbTi₃O₇ ends, before relaxing and in one cell of its face, in PbO, O at 1.0 Å, TiO₂ at 1.6 Å, Ti at 2.0 Å", "Ba₃SiO₅ ends, before relaxing and in one cell of its face, in Ba₂O, BaO₂ at 1.3 Å, O at 1.6 Å, Si₂O₂ at 1.9 Å"], "other_endings": [], "bonding": "shortest distance across 2.19 Å (O–Pb, the film's atom first); contacts within 1.17 times their covalent radii and 0.7 Å of both atoms' shortest: O–Pb 2.4 per nm² at 2.19–2.39 Å, Ba–O 7.3 per nm² at 2.55–3.20 Å", "structure": {"cell_A": [[7.616, 0.0, 0.0], [0.0, 10.722, 0.0], [0.0, 0.0, 51.84]], "symbols": "Pb O O O Ti O Ti O O Ti O O Ti O O Ti O Ti O O O Pb Pb O O O Ti O Ti O O Ti O O Ti O O Ti O Ti O O O Pb Pb O O O Ti O Ti O O Ti O O Ti O O Ti O Ti O O O Pb Pb O O O Ti O Ti O O Ti O O Ti O O Ti O Ti O O O Pb Pb O O O Ti O Ti O O Ti O O Ti O O Ti O Ti O O O Pb Pb O O O Ti O Ti O O Ti O O Ti O O Ti O Ti O O O Pb Ba Ba O O O Ba O Si Si O O O Ba O O O Ba Ba Ba Ba O O O Ba O Si Si O O O Ba O O O Ba Ba Ba Ba O O O Ba O Si Si O O O Ba O O O Ba Ba Ba Ba O O O Ba O Si Si O O O Ba O O O Ba Ba Ba Ba O O O Ba O Si Si O O O Ba O O O Ba Ba", "substrate_atoms": 132, "positions_from_the_learned_potential_A": [[2.68, 4.62, 6.52], [1.06, 6.36, 6.87], [0.9, 3.63, 7.52], [2.85, 0.63, 8.09], [2.87, 9.65, 8.33], [0.97, 9.14, 7.96], [0.98, 7.16, 8.42], [2.88, 7.55, 8.78], [0.95, 5.49, 9.41], [0.92, 3.53, 9.35], [2.83, 3.2, 9.49], [0.94, 1.58, 9.84], [2.84, 1.29, 9.99], [2.86, 9.93, 10.17], [0.96, 7.81, 10.71], [2.87, 8.14, 11.03], [2.86, 6.2, 11.36], [0.96, 5.78, 11.35], [0.94, 3.97, 11.37], [2.85, 1.45, 11.85], [2.86, 8.66, 12.71], [0.95, 0.26, 12.95], [2.86, 3.49, 13.04], [0.95, 5.81, 13.28], [0.95, 2.31, 14.08], [2.86, 10.49, 14.62], [2.86, 8.67, 14.65], [0.95, 8.26, 14.67], [0.95, 6.25, 15.0], [2.86, 6.67, 15.32], [0.95, 4.53, 15.82], [0.95, 2.54, 15.92], [2.86, 2.22, 16.08], [0.95, 0.59, 16.42], [2.86, 0.27, 16.59], [2.86, 9.01, 16.69], [0.95, 6.86, 17.19], [2.86, 7.28, 17.51], [2.86, 5.27, 17.84], [0.95, 4.86, 17.86], [0.95, 3.04, 17.89], [2.86, 0.5, 18.43], [2.86, 7.72, 19.22], [0.95, 10.04, 19.47], [2.86, 2.55, 19.56], [0.95, 4.88, 19.8], [0.95, 1.36, 20.65], [2.87, 9.59, 21.14], [2.86, 7.8, 21.15], [0.95, 7.37, 21.16], [0.94, 5.44, 21.45], [2.86, 5.75, 21.8], [0.97, 3.62, 22.32], [0.93, 1.48, 22.49], [2.86, 1.25, 22.69], [0.93, 10.35, 22.96], [2.86, 10.03, 23.22], [2.82, 8.07, 23.13], [0.97, 5.98, 23.78], [2.93, 6.33, 23.95], [2.91, 4.37, 24.54], [0.97, 3.93, 24.11], [0.96, 2.21, 24.45], [2.66, 10.09, 25.0], [3.05, 7.0, 25.56], [1.36, 8.46, 25.76], [6.48, 4.62, 6.52], [4.87, 6.36, 6.87], [4.71, 3.63, 7.52], [6.66, 0.63, 8.09], [6.68, 9.65, 8.33], [4.77, 9.14, 7.96], [4.79, 7.16, 8.42], [6.69, 7.55, 8.78], [4.76, 5.49, 9.41], [4.73, 3.53, 9.35], [6.64, 3.2, 9.49], [4.74, 1.58, 9.84], [6.65, 1.29, 9.99], [6.67, 9.93, 10.17], [4.77, 7.81, 10.71], [6.67, 8.14, 11.03], [6.67, 6.2, 11.36], [4.77, 5.78, 11.35], [4.75, 3.97, 11.37], [6.65, 1.45, 11.85], [6.66, 8.66, 12.71], [4.76, 0.26, 12.95], [6.66, 3.49, 13.04], [4.76, 5.81, 13.28], [4.76, 2.31, 14.08], [6.66, 10.49, 14.62], [6.66, 8.67, 14.65], [4.76, 8.26, 14.67], [4.76, 6.25, 15.0], [6.66, 6.67, 15.32], [4.76, 4.53, 15.82], [4.76, 2.54, 15.92], [6.66, 2.22, 16.08], [4.76, 0.59, 16.42], [6.66, 0.27, 16.59], [6.66, 9.01, 16.69], [4.76, 6.86, 17.19], [6.66, 7.28, 17.51], [6.66, 5.27, 17.84], [4.76, 4.86, 17.86], [4.76, 3.04, 17.89], [6.66, 0.5, 18.43], [6.66, 7.72, 19.22], [4.76, 10.04, 19.47], [6.66, 2.55, 19.56], [4.76, 4.88, 19.8], [4.76, 1.32, 20.66], [6.62, 9.58, 21.16], [6.66, 7.82, 21.18], [4.76, 7.35, 21.17], [4.79, 5.42, 21.46], [6.68, 5.73, 21.77], [4.77, 3.54, 22.32], [4.77, 1.46, 22.48], [6.66, 1.26, 22.69], [4.76, 10.35, 23.09], [6.66, 10.01, 23.37], [6.69, 8.08, 23.22], [4.79, 5.89, 23.61], [6.62, 6.37, 24.15], [6.68, 4.33, 24.5], [4.81, 3.83, 24.11], [4.82, 2.14, 24.53], [6.72, 10.26, 25.11], [6.41, 6.83, 25.76], [4.87, 0.37, 26.44], [2.73, 5.6, 45.17], [5.5, 10.31, 45.32], [3.48, 8.14, 45.21], [4.73, 4.3, 44.01], [4.78, 1.68, 44.34], [7.26, 3.1, 44.24], [2.36, 3.04, 44.14], [3.93, 2.9, 43.68], [3.93, 8.21, 43.66], [7.4, 0.07, 43.89], [0.54, 5.62, 43.93], [5.56, 8.29, 43.52], [0.54, 8.25, 43.38], [3.33, 6.89, 42.88], [3.3, 9.54, 42.92], [3.87, 2.67, 42.05], [5.62, 0.23, 41.78], [5.62, 5.71, 41.89], [1.83, 0.84, 42.06], [1.85, 4.84, 41.79], [7.23, 2.89, 41.68], [0.45, 9.56, 40.68], [0.46, 6.92, 40.68], [3.07, 8.27, 40.49], [5.74, 8.23, 40.28], [7.36, 8.24, 39.99], [7.39, 2.88, 40.03], [3.57, 5.56, 40.01], [3.56, 0.2, 40.02], [1.39, 2.88, 39.73], [4.03, 2.88, 39.5], [6.66, 1.55, 39.38], [6.66, 4.2, 39.37], [7.51, 8.24, 38.36], [1.49, 5.56, 38.14], [1.49, 0.19, 38.14], [5.29, 6.26, 38.14], [5.3, 10.22, 38.14], [3.08, 8.24, 37.92], [3.93, 4.2, 36.91], [3.93, 1.55, 36.91], [6.56, 2.88, 36.78], [1.59, 2.88, 36.56], [3.2, 2.88, 36.25], [3.23, 8.24, 36.29], [7.03, 0.2, 36.27], [7.02, 5.56, 36.27], [4.84, 8.24, 35.99], [7.49, 8.24, 35.76], [2.5, 6.92, 35.63], [2.5, 9.56, 35.63], [3.36, 2.88, 34.62], [4.95, 0.2, 34.4], [4.95, 5.56, 34.4], [1.14, 0.9, 34.4], [1.14, 4.85, 34.4], [6.54, 2.88, 34.18], [7.39, 9.56, 33.17], [7.39, 6.92, 33.17], [2.4, 8.24, 33.04], [5.05, 8.24, 32.81], [6.67, 8.24, 32.5], [6.72, 2.87, 32.54], [2.87, 5.6, 32.6], [2.92, 0.18, 32.61], [0.72, 2.9, 32.25], [3.41, 2.87, 32.08], [6.05, 1.54, 31.84], [5.98, 4.2, 31.9], [6.81, 8.26, 30.86], [0.78, 5.37, 30.58], [0.95, 0.21, 30.69], [4.57, 6.27, 30.77], [4.68, 10.23, 30.56], [2.45, 8.7, 30.44], [3.13, 4.12, 29.68], [3.22, 1.47, 29.8], [5.99, 2.9, 29.2], [1.01, 2.61, 28.9], [2.65, 2.73, 28.92], [2.54, 8.25, 28.87], [6.32, 0.53, 28.1], [6.11, 5.43, 28.91], [4.15, 8.13, 28.56], [6.73, 7.81, 28.2], [1.83, 6.81, 28.62], [1.74, 9.37, 27.94], [3.34, 2.71, 27.45], [3.86, 5.42, 27.38], [1.01, 1.0, 26.72]], "relaxed_positions_A": [[2.68, 4.62, 6.52], [1.06, 6.36, 6.87], [0.9, 3.63, 7.52], [2.85, 0.63, 8.09], [2.87, 9.65, 8.33], [0.97, 9.14, 7.96], [0.98, 7.16, 8.42], [2.88, 7.55, 8.78], [0.95, 5.49, 9.41], [0.92, 3.53, 9.35], [2.83, 3.2, 9.49], [0.94, 1.58, 9.84], [2.84, 1.29, 9.99], [2.86, 9.93, 10.17], [0.96, 7.81, 10.71], [2.87, 8.14, 11.03], [2.86, 6.2, 11.36], [0.96, 5.78, 11.35], [0.94, 3.97, 11.37], [2.85, 1.45, 11.85], [2.86, 8.66, 12.71], [0.95, 0.26, 12.95], [2.86, 3.49, 13.04], [0.95, 5.81, 13.28], [0.95, 2.31, 14.08], [2.86, 10.49, 14.62], [2.86, 8.67, 14.65], [0.95, 8.26, 14.67], [0.95, 6.25, 15.0], [2.86, 6.67, 15.32], [0.95, 4.53, 15.82], [0.95, 2.54, 15.92], [2.86, 2.22, 16.08], [0.95, 0.59, 16.42], [2.86, 0.27, 16.59], [2.86, 9.01, 16.69], [0.95, 6.86, 17.19], [2.86, 7.28, 17.51], [2.86, 5.27, 17.84], [0.95, 4.86, 17.86], [0.95, 3.04, 17.89], [2.86, 0.5, 18.43], [2.86, 7.72, 19.22], [0.95, 10.04, 19.47], [2.86, 2.55, 19.56], [0.95, 4.88, 19.8], [0.95, 1.37, 20.64], [2.87, 9.59, 21.14], [2.85, 7.8, 21.16], [0.95, 7.36, 21.16], [0.93, 5.43, 21.46], [2.85, 5.74, 21.81], [0.96, 3.62, 22.32], [0.93, 1.47, 22.49], [2.85, 1.24, 22.68], [0.93, 10.34, 22.96], [2.85, 10.02, 23.24], [2.81, 8.06, 23.13], [0.96, 5.96, 23.77], [2.91, 6.32, 23.96], [2.9, 4.37, 24.54], [0.96, 3.92, 24.11], [0.95, 2.2, 24.45], [2.65, 10.08, 25.01], [3.04, 7.0, 25.56], [1.37, 8.46, 25.82], [6.48, 4.62, 6.52], [4.87, 6.36, 6.87], [4.71, 3.63, 7.52], [6.66, 0.63, 8.09], [6.68, 9.65, 8.33], [4.77, 9.14, 7.96], [4.79, 7.16, 8.42], [6.69, 7.55, 8.78], [4.76, 5.49, 9.41], [4.73, 3.53, 9.35], [6.64, 3.2, 9.49], [4.74, 1.58, 9.84], [6.65, 1.29, 9.99], [6.67, 9.93, 10.17], [4.77, 7.81, 10.71], [6.67, 8.14, 11.03], [6.67, 6.2, 11.36], [4.77, 5.78, 11.35], [4.75, 3.97, 11.37], [6.65, 1.45, 11.85], [6.66, 8.66, 12.71], [4.76, 0.26, 12.95], [6.66, 3.49, 13.04], [4.76, 5.81, 13.28], [4.76, 2.31, 14.08], [6.66, 10.49, 14.62], [6.66, 8.67, 14.65], [4.76, 8.26, 14.67], [4.76, 6.25, 15.0], [6.66, 6.67, 15.32], [4.76, 4.53, 15.82], [4.76, 2.54, 15.92], [6.66, 2.22, 16.08], [4.76, 0.59, 16.42], [6.66, 0.27, 16.59], [6.66, 9.01, 16.69], [4.76, 6.86, 17.19], [6.66, 7.28, 17.51], [6.66, 5.27, 17.84], [4.76, 4.86, 17.86], [4.76, 3.04, 17.89], [6.66, 0.5, 18.43], [6.66, 7.72, 19.22], [4.76, 10.04, 19.47], [6.66, 2.55, 19.56], [4.76, 4.88, 19.8], [4.76, 1.33, 20.65], [6.62, 9.58, 21.15], [6.66, 7.82, 21.2], [4.76, 7.34, 21.18], [4.79, 5.41, 21.47], [6.67, 5.72, 21.78], [4.76, 3.54, 22.32], [4.76, 1.46, 22.48], [6.66, 1.25, 22.68], [4.75, 10.35, 23.1], [6.66, 10.01, 23.38], [6.69, 8.07, 23.21], [4.78, 5.89, 23.62], [6.62, 6.37, 24.16], [6.67, 4.33, 24.5], [4.79, 3.82, 24.12], [4.82, 2.13, 24.52], [6.73, 10.26, 25.12], [6.41, 6.83, 25.77], [4.85, 0.38, 26.49], [2.74, 5.6, 45.18], [5.52, 10.31, 45.33], [3.49, 8.14, 45.22], [4.75, 4.3, 44.02], [4.8, 1.68, 44.35], [7.28, 3.1, 44.25], [2.38, 3.04, 44.15], [3.95, 2.9, 43.69], [3.95, 8.21, 43.66], [7.42, 0.07, 43.9], [0.55, 5.62, 43.94], [5.58, 8.3, 43.53], [0.56, 8.26, 43.39], [3.35, 6.89, 42.89], [3.32, 9.54, 42.93], [3.89, 2.67, 42.06], [5.64, 0.23, 41.79], [5.64, 5.71, 41.9], [1.85, 0.84, 42.06], [1.87, 4.84, 41.8], [7.25, 2.89, 41.69], [0.47, 9.56, 40.69], [0.48, 6.92, 40.68], [3.09, 8.27, 40.49], [5.76, 8.23, 40.29], [7.38, 8.24, 40.0], [7.41, 2.88, 40.04], [3.59, 5.56, 40.02], [3.58, 0.2, 40.02], [1.4, 2.88, 39.74], [4.05, 2.88, 39.51], [6.68, 1.56, 39.38], [6.67, 4.2, 39.38], [7.53, 8.24, 38.37], [1.51, 5.56, 38.15], [1.51, 0.2, 38.15], [5.31, 6.26, 38.15], [5.31, 10.22, 38.15], [3.1, 8.24, 37.93], [3.95, 4.2, 36.92], [3.95, 1.56, 36.92], [6.58, 2.88, 36.79], [1.61, 2.88, 36.56], [3.22, 2.88, 36.26], [3.25, 8.24, 36.3], [7.04, 0.2, 36.28], [7.04, 5.56, 36.28], [4.86, 8.24, 36.0], [7.51, 8.24, 35.77], [2.52, 6.92, 35.64], [2.52, 9.56, 35.64], [3.38, 2.88, 34.63], [4.97, 0.2, 34.41], [4.97, 5.56, 34.41], [1.16, 0.9, 34.41], [1.16, 4.86, 34.41], [6.56, 2.88, 34.19], [7.41, 9.56, 33.18], [7.41, 6.92, 33.17], [2.42, 8.24, 33.05], [5.07, 8.24, 32.82], [6.69, 8.24, 32.51], [6.74, 2.87, 32.55], [2.87, 5.6, 32.57], [2.93, 0.18, 32.59], [0.73, 2.89, 32.24], [3.43, 2.87, 32.09], [6.06, 1.55, 31.85], [6.0, 4.2, 31.91], [6.83, 8.26, 30.87], [0.82, 5.39, 30.62], [0.97, 0.21, 30.72], [4.6, 6.28, 30.8], [4.69, 10.23, 30.6], [2.46, 8.67, 30.46], [3.14, 4.13, 29.67], [3.23, 1.48, 29.8], [6.02, 2.91, 29.23], [1.04, 2.63, 28.87], [2.67, 2.74, 28.92], [2.56, 8.26, 28.88], [6.33, 0.54, 28.1], [6.11, 5.44, 28.9], [4.17, 8.13, 28.57], [6.74, 7.82, 28.22], [1.83, 6.83, 28.59], [1.78, 9.41, 27.97], [3.38, 2.7, 27.45], [3.87, 5.43, 27.39], [1.01, 1.0, 26.74]], "largest_force_eV_per_A": 0.038}, "notes_on_the_results": {"known_limit": "An outer plane is only partly filled on Ba₃SiO₅(112) (which keeps Ba₂O of a plane of Ba₄O₂) and PbTi₃O₇(100) (which keeps PbO of a plane of Pb₂O). Such a face's bare levels may be far from a real surface's, and so may the line-up where the crystals hardly bond. The comparison with measurements didn't count these among its partly filled polar planes. Our DFT code often warns that a k-mesh, which is shifted off Γ, lacks the crystal's symmetry. For 107 bulk crystals with that warning, the HSE06 gaps were within 0.1 eV of VASP's. Its effect on the slabs is untested.", "warnings": ["The interface has rearranged, moving an atom of Pb in PbTi₃O₇ by 2.1 Å. The work includes that, and another search could end elsewhere."]}, "run_times": ["structure search with the learned potential PET-MAD and D3 (222 atoms): 670 s on 16 vCPUs (AMD EPYC).", "r²SCAN+rVV10 potentials and edges of a bulk crystal in our DFT code, 2 runs (18 to 22 atoms): 9 to 18 s each on 16 vCPUs (AMD EPYC).", "HSE06 band edges of a bulk crystal in our DFT code (22 atoms): 10 s on 60 vCPUs (AMD EPYC).", "HSE06 band edges of a bulk crystal in our DFT code (18 atoms): 22 s on 16 vCPUs (Intel Xeon).", "r²SCAN+rVV10 relaxation of a slab in our DFT code, 3 runs (90 to 222 atoms): 51 to 502 s each on 16 vCPUs (AMD EPYC).", "r²SCAN+rVV10 single point of a slab in our DFT code, 3 runs (90 to 222 atoms): 61 to 294 s each on 16 vCPUs (AMD EPYC)."]}